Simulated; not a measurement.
{"formula": "Bi4(P2S6)3", "space_group": "P2_1/c", "property": "band gap", "method": {"name": "HSE06, without phonons or spin–orbit coupling, but for the values that name the coupling", "program": "dft", "known_error": "In our tests on 56 compounds of Tl, Pb or Bi, HSE06 without spin–orbit coupling missed the measured gap by 0.5 eV on average, and was usually too wide."}, "notes": ["The change that spin–orbit coupling makes to the gap is from HSE06 made self-consistent with it.", "HSE06's band edges weren't searched for again with the coupling, so its gap with that may really be narrower.", "In our tests on 16 gaps under 4 eV, HSE06 with the coupling was 0.2 eV narrower than measured on average, and it can be 1 eV narrower in an ionic crystal."], "caution": "The crystal's structure or ground state is in some doubt; see the notes after the results.", "values": {"band_gap_eV": 2.46, "gap_type": "direct", "valence_top_at": "Γ", "conduction_bottom_at": "Γ", "least_direct_gap_eV": 2.46, "band_gap_with_spin_orbit_eV": 2.02, "least_direct_gap_with_spin_orbit_eV": 2.02}, "structure": {"cell": {"a": 9.164, "b": 7.197, "c": 21.93, "beta": 112.74}, "sites": [["Bi", "4e", 0.0757, 0.0786, 0.3349], ["Bi", "4e", 0.3899, 0.1952, 0.6488], ["P", "4e", 0.0735, 0.0554, 0.1436], ["P", "4e", 0.2496, 0.671, 0.6866], ["P", "4e", 0.4229, 0.5639, 0.9521], ["S", "4e", 0.1205, 0.1465, 0.0655], ["S", "4e", 0.1422, 0.0585, 0.8792], ["S", "4e", 0.1456, 0.2506, 0.7172], ["S", "4e", 0.1667, 0.6331, 0.1136], ["S", "4e", 0.2055, 0.5869, 0.9554], ["S", "4e", 0.225, 0.7388, 0.2694], ["S", "4e", 0.424, 0.1171, 0.3813], ["S", "4e", 0.4644, 0.5605, 0.7017], ["S", "4e", 0.4739, 0.1889, 0.0514]], "relaxed_in": "r²SCAN+rVV10", "starting_structure": "a guess, made by putting other elements into another crystal's structure, and relaxing or resizing it with learned potentials"}, "ground_state": {"method": "r²SCAN+rVV10", "program": "dft", "energy_above_hull_meV_per_atom": 0, "band_gap_eV": 1.97, "band_gap_with_spin_orbit_eV": 1.56, "magnetic_order": "none"}, "notes_on_the_results": {"notes": ["The remaining notes are on the crystal's structure and ground state.", "The ground state's band edges weren't searched for again with spin–orbit coupling, so its gap with that may be too wide."]}, "run_times": {"this_property": ["HSE06 single point with band energies (56 atoms, 4 k-points, bands at 6 k-points): 48 s on 32 vCPUs (AMD EPYC).", "HSE06 single point (56 atoms, 4 k-points): 26 s on 32 vCPUs (AMD EPYC).", "HSE06+SOC single point (56 atoms, 4 k-points): 96 s on 32 vCPUs (AMD EPYC).", "Together these used 91 vCPU-minutes."]}}